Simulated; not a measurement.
{"material": "amorphous Si₆₆Al₂₆Ta₈ oxynitride with 35% N", "family": "silicate, aluminate and oxynitride glasses", "design": {"Al": 26, "Mg": 0, "Sr": 0, "La": 0, "Y": 0, "Sc": 0, "Ta": 8, "Ti": 0, "nitrogen": 35}, "nominal_atomic_percent": {"Si": 25.14, "Al": 9.9, "Ta": 3.05, "O": 40.24, "N": 21.67}, "method": "One small cell of this glass, which a learned potential quenched from the melt. r²SCAN in the DFT code relaxed the atoms without spin, in a cell whose volume the potential had set, and HSE06 was run on the result. A gap lies between a cell's highest filled and lowest empty levels at Γ, so tail and defect states count. The formation energy is from the elements' crystals and O₂ and N₂ molecules, with no correction. The quench is many orders of magnitude faster than any real melt's, and the glass has no hydrogen or pores, so a deposited film may be denser or lighter. This composition may crystallise, unmix or lose nitrogen when it is really melted.", "check_against_measurements": "None of these values has been checked against measurements.", "atoms_in_the_cell": {"Al": 8, "N": 18, "O": 32, "Si": 21, "Ta": 2}, "shows_crystalline_order": false, "formation_energy_ev_per_atom": -2.167, "r2scan_gap_ev": 2.58, "hse06_gap_ev": 3.551, "relaxation": {"converged": true, "steps": 9, "energy_change_ev": -0.219, "largest_force_left_ev_per_angstrom": 0.017}, "structure_from_the_learned_potential": {"cubic_cell_side_angstrom": 10.109, "positions_angstrom": {"Al": [[7.773, 4.183, 9.393], [8.597, 1.144, 3.678], [5.694, 0.922, 5.569], [6.94, 0.082, 1.127], [0.991, 6.932, 2.046], [7.456, 9.471, 8.687], [5.575, 7.718, 5.305], [8.516, 4.281, 6.204]], "N": [[5.832, 0.133, 9.594], [7.262, 7.67, 8.718], [4.799, 7.543, 0.013], [1.801, 2.301, 5.516], [0.965, 0.787, 0.85], [1.251, 7.337, 3.893], [4.045, 4.532, 5.973], [7.043, 8.299, 1.246], [1.737, 3.413, 0.296], [0.333, 5.688, 9.116], [9.83, 0.509, 5.036], [8.43, 7.317, 3.52], [1.818, 0.306, 3.477], [1.599, 4.059, 7.206], [9.276, 2.669, 6.647], [3.08, 5.965, 8.499], [1.107, 1.453, 8.319], [7.154, 6.978, 6.022]], "O": [[6.805, 2.746, 9.196], [4.212, 2.431, 9.508], [8.099, 0.169, 7.311], [9.874, 2.327, 3.324], [4.268, 7.265, 6.374], [5.652, 5.627, 7.85], [9.61, 8.157, 5.801], [8.558, 0.004, 10.038], [2.384, 6.968, 0.997], [4.766, 1.856, 4.377], [8.031, 5.028, 7.758], [5.576, 9.399, 5.128], [1.846, 9.491, 6.617], [9.918, 8.338, 1.437], [7.075, 4.183, 5.185], [6.113, 1.338, 2.071], [0.272, 5.369, 1.724], [8.236, 10.02, 2.535], [3.253, 9.642, 8.81], [9.461, 5.607, 5.322], [0.68, 9.029, 9.04], [1.444, 6.512, 6.535], [1.8, 4.782, 4.517], [3.974, 4.844, 0.685], [5.34, 6.436, 4.039], [3.459, 2.146, 1.908], [3.555, 9.757, 1.241], [7.072, 5.562, 0.197], [7.437, 1.384, 5.046], [9.46, 3.293, 10.013], [5.253, 3.774, 2.852], [5.442, 1.508, 7.213]], "Si": [[0.923, 1.591, 4.238], [6.553, 7.134, 0.109], [8.545, 7.128, 5.111], [2.395, 0.595, 1.888], [0.983, 6.083, 5.027], [0.85, 2.561, 7.008], [4.97, 2.154, 2.821], [3.528, 6.345, 0.037], [1.774, 9.921, 8.188], [1.48, 5.61, 7.954], [3.409, 3.341, 0.473], [0.73, 2.15, 9.886], [4.195, 5.898, 7.194], [7.064, 6.433, 7.605], [0.482, 4.67, 0.289], [8.658, 1.143, 6.202], [4.353, 9.24, 9.963], [2.468, 3.887, 5.726], [5.575, 1.765, 8.806], [8.333, 8.329, 2.301], [10.08, 9.566, 0.288]], "Ta": [[5.439, 4.68, 4.51], [1.025, 9.013, 4.988]]}}, "structure_relaxed_by_dft": {"cubic_cell_side_angstrom": 10.109, "positions_angstrom": {"Al": [[7.74, 4.185, 9.398], [8.615, 1.15, 3.673], [5.674, 0.911, 5.557], [6.9, 0.063, 1.137], [0.984, 6.92, 2.054], [7.458, 9.438, 8.68], [5.594, 7.717, 5.309], [8.511, 4.288, 6.195]], "N": [[5.826, 0.123, 9.592], [7.262, 7.648, 8.739], [4.792, 7.536, 10.108], [1.799, 2.294, 5.522], [0.967, 0.802, 0.828], [1.265, 7.339, 3.907], [4.045, 4.553, 5.975], [7.028, 8.284, 1.277], [1.746, 3.442, 0.235], [0.347, 5.748, 9.129], [9.84, 0.486, 5.051], [8.509, 7.431, 3.566], [1.828, 0.3, 3.467], [1.561, 4.078, 7.194], [9.266, 2.665, 6.628], [3.087, 5.964, 8.496], [1.081, 1.458, 8.309], [7.172, 6.978, 6.038]], "O": [[6.81, 2.724, 9.194], [4.217, 2.436, 9.497], [8.07, 0.154, 7.299], [9.902, 2.31, 3.332], [4.312, 7.282, 6.4], [5.666, 5.613, 7.87], [9.622, 8.155, 5.894], [8.561, 10.106, 10.017], [2.36, 6.96, 0.979], [4.764, 1.903, 4.385], [8.047, 5.023, 7.772], [5.616, 9.395, 5.082], [1.851, 9.48, 6.636], [9.918, 8.357, 1.432], [7.063, 4.166, 5.204], [6.063, 1.333, 2.058], [0.257, 5.358, 1.725], [8.231, 10.066, 2.492], [3.248, 9.649, 8.804], [9.48, 5.628, 5.313], [0.695, 9.013, 9.048], [1.474, 6.522, 6.51], [1.812, 4.741, 4.506], [3.97, 4.846, 0.67], [5.393, 6.376, 4.079], [3.432, 2.158, 1.898], [3.539, 9.761, 1.23], [7.04, 5.542, 0.222], [7.449, 1.366, 5.037], [9.477, 3.325, 9.991], [5.23, 3.779, 2.808], [5.432, 1.495, 7.214]], "Si": [[0.931, 1.559, 4.249], [6.549, 7.123, 0.12], [8.558, 7.131, 5.144], [2.387, 0.604, 1.887], [1.027, 6.055, 5.009], [0.836, 2.57, 6.988], [4.944, 2.174, 2.812], [3.516, 6.348, 0.032], [1.766, 9.931, 8.203], [1.484, 5.634, 7.958], [3.404, 3.355, 0.441], [0.725, 2.173, 9.877], [4.214, 5.907, 7.202], [7.072, 6.423, 7.614], [0.484, 4.706, 0.272], [8.643, 1.136, 6.207], [4.345, 9.226, 9.953], [2.477, 3.878, 5.75], [5.574, 1.754, 8.805], [8.335, 8.366, 2.303], [10.08, 9.568, 0.279]], "Ta": [[5.416, 4.624, 4.51], [0.975, 8.963, 5.045]]}}, "run_times": ["a learned potential's quench at 7 K/ps in LAMMPS, 4 melts to a run, 4 runs (399 atoms): 4,236 to 4,315 s each on 4 vCPUs (AMD EPYC).", "a learned potential's quench of 6 small cells in LAMMPS (79 atoms): 242 s on 4 vCPUs (AMD EPYC).", "r²SCAN relaxation, 6 runs (76 to 82 atoms): 21 to 52 s each on 16 vCPUs (AMD EPYC, Intel Xeon).", "r²SCAN single point, 6 runs (76 to 82 atoms): 8 to 11 s each on 16 vCPUs (AMD EPYC, Intel Xeon).", "HSE06 single point, 6 runs (76 to 82 atoms): 16 to 31 s each on 16 vCPUs (AMD EPYC, Intel Xeon)."]}